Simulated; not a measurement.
{"material": "C2/m As₂Te₃(100) on P6₃/m Ba₄Ta₂O₉(0001)", "family": "junctions of semiconductors and insulators", "design": {"substrate": "Ba4Ta2O9", "film": "As2Te3", "fit": 1}, "method": "One abrupt interface between two stoichiometric slabs in vacuum, at 0 K, with the film strained to the substrate. Indices are on the axes of each space group's standard setting. Each crystal was relaxed beforehand in r²SCAN+rVV10 in VASP. The learned potential PET-MAD ranked its faces and endings, and with D3 chose the arrangement, and but for magnetic metals and some other magnets set the film's thinning and inner displacements and each slab's far face, which DFT holds as they are. r²SCAN+rVV10 in our DFT code (PAW, 480 eV, dipole correction) relaxed up to 6 Å on each side of the interface, and the same atoms of each slab alone, for up to three pairs of endings. The values are those of the pair with the highest work of separation less the cost of its two cuts, which is the potential's less what the bare slabs gain in DFT. Band edges are those of the unstrained bulk crystals in HSE06, plus any spin–orbit shift from r²SCAN in VASP, lined up by the atoms' potentials in each slab's middle, and followed to the interface along any field there.", "check_against_measurements": {"summary": "The valence offsets were compared with published measurements on 103 pairs, whatever face was measured, and the conduction offsets on 40, many of them derived from measured gaps. They were 0.91 and 0.93 eV off (root mean square). Half of the valence offsets were within 0.38 eV, but 19 missed by over 1 eV, and the worst by 3.9 eV. Sorted afterwards, those with a face that is said to be made neutral by a partly filled plane, or with a warning of a field, did no better than predicting no change, and those with a gap of over 6 eV were about 1.2 eV off. The work and the dipole are unchecked. About a fifth of the library was added after this comparison: most of its magnets, ordered alloys and semimetals, every crystal of over 24 atoms, and those with Pr, Nd or a noble gas.", "properties": {"valence offset": {"bar": "missed, with a mean error in a change of 0.92 eV, against a bar of 0.35 and 1.76 for predicting no change", "least_change_taken_as_resolved": "0.95 eV"}, "conduction offset": {"bar": "missed, with a mean error in a change of 0.70 eV, against a bar of 0.35 and 1.42 for predicting no change", "least_change_taken_as_resolved": "0.95 eV"}}}, "known_limit": "Our DFT code often warns that a k-mesh, which is shifted off Γ, lacks the crystal's symmetry. For 107 bulk crystals with that warning, the HSE06 gaps were within 0.1 eV of VASP's. Its effect on the slabs is untested.", "warnings": ["Spin–orbit coupling may close or invert As₂Te₃'s gap, which these edges don't allow for, so they may be out by a few tenths of an eV.", "Only those faces of Ba₄Ta₂O₉ that have small cells were tried, so it may have one of lower energy.", "Nothing tests how far the two crystals would react in time, or whether this interface could be grown. Other faces, endings or oxygen contents can give very different values."], "caution": "Some of these results are doubtful; see the notes after them.", "substrate": {"formula": "Ba4Ta2O9", "space_group": "P6_3/m", "lattice_lengths_A": [6.069, 6.069, 16.417], "face": "(0001)", "cells_in_the_ending": 2, "outer_planes_before_relaxing": "Ba, O₆ at 1.8 Å, Ba₂ at 2.2 Å, Ta₂ at 2.6 Å", "on_the_relaxed_bare_face": "each element's outermost atom lies at a depth of 0.0 Å for Ba, 1.3 Å for O and 2.3 Å for Ta", "hse06_gap_eV": 5.6, "r2scan_rvv10_gap_without_spin_orbit_coupling_eV": 4.56, "spin_orbit_coupling_included": true, "bare_ionisation_energy_eV": 4.29, "bare_electron_affinity_eV": -1.31}, "film": {"formula": "As2Te3", "space_group": "C2/m", "lattice_lengths_A": [14.653, 4.022, 10.022], "face": "(100)", "cells_in_the_ending": 1, "outer_planes_before_relaxing": "Te, AsTe at 1.3 Å, AsTe at 2.6 Å", "on_the_relaxed_bare_face": "each element's outermost atom lies at a depth of 0.0 Å for Te and 1.2 Å for As", "note": "The lattice lengths are the unstrained crystal's, and the bare levels the strained film's.", "hse06_gap_eV": 0.67, "r2scan_rvv10_gap_without_spin_orbit_coupling_eV": 0.57, "spin_orbit_coupling_included": true, "bare_ionisation_energy_eV": 4.87, "bare_electron_affinity_eV": 4.21}, "fit": "3 cells of As₂Te₃(100) on 4 of Ba₄Ta₂O₉(0001), with [001] along [1-100], in 127.6 Å² and 300 atoms; the film is strained by +4.9% and +0.6% in the plane and −0.9% along its normal", "values": {"valence_offset_eV": 1.28, "conduction_offset_eV": -3.65, "work_of_separation_J_per_m2": 0.47, "shortest_distance_across_A": 2.64, "interface_dipole_eV": 1.86, "alignment": "straddling (type I), with the lower conduction edge in As₂Te₃ and the higher valence edge in As₂Te₃"}, "standard_errors": {}, "definitions": {"valence_offset_eV": "The film's valence edge less the substrate's.", "conduction_offset_eV": "The film's conduction edge less the substrate's.", "work_of_separation_J_per_m2": "The energy to part the interface into two relaxed slabs, with the film still strained.", "shortest_distance_across_A": "The shortest distance between an atom of the substrate and one of the film.", "interface_dipole_eV": "How far joining raises the film's levels against the substrate's, from where a common vacuum level puts them."}, "search": ["the learned potential PET-MAD, with D3's dispersion, relaxed 32 placings, and has a work of separation of 0.54 J/m² for this one", "Ba₄Ta₂O₉(0001) is made neutral by a partly filled outer plane, and ends, before relaxing and in 2 cells of its face, in Ba, O₆ at 1.8 Å, Ba₂ at 2.2 Å, Ta₂ at 2.6 Å", "As₂Te₃ ends, before relaxing and in one cell of its face, in Te, AsTe at 1.3 Å, AsTe at 2.6 Å"], "other_endings": [], "bonding": "shortest distance across 2.64 Å (Te–O, the film's atom first); contacts within 1.17 times their covalent radii and 0.7 Å of both atoms' shortest: Te–Ba 5.5 per nm² at 3.37–4.08 Å, As–Ba 0.8 per nm² at 3.87 Å", "structure": {"cell_A": [[0.0, 10.513, 0.0], [-12.139, 0.0, 0.0], [0.0, 0.0, 67.2]], "symbols": "Ba O O O O O O Ba Ba Ta Ta Ba O O O Ba O O O Ta Ta Ba Ba O O O O O O Ba Ba O O O O O O Ba Ba Ta Ta Ba O O O Ba O O O Ta Ta Ba Ba O O O O O O Ba Ba O O O O O O Ba Ba Ta Ta Ba O O O Ba O O O Ta Ta Ba Ba O O O O O O Ba Ba O O O O O O Ba Ba Ta Ta Ba O O O Ba O O O Ta Ta Ba Ba O O O O O O Ba Ba O O O O O O Ba Ba Ta Ta Ba O O O Ba O O O Ta Ta Ba Ba O O O O O O Ba Ba O O O O O O Ba Ba Ta Ta Ba O O O Ba O O O Ta Ta Ba Ba O O O O O O Ba Te As Te As Te Te As Te As Te Te As Te As Te Te As Te As Te Te As Te As Te Te As Te As Te Te As Te As Te Te As Te As Te Te As Te As Te Te As Te As Te Te As Te As Te Te As Te As Te Te As Te As Te Te As Te As Te Te As Te As Te Te As Te As Te Te As Te As Te Te As Te As Te Te As Te As Te Te As Te As Te Te As Te As Te Te As Te As Te Te As Te As Te Te As Te As Te", "substrate_atoms": 180, "positions_from_the_learned_potential_A": [[-6.03, 10.47, 7.09], [-1.27, 9.13, 8.57], [-4.06, 10.03, 8.41], [-3.46, 7.18, 8.61], [-4.52, 4.03, 8.63], [-1.31, 4.54, 8.66], [-0.36, 1.76, 8.58], [-3.04, 1.91, 9.05], [-6.03, 6.81, 8.93], [-2.98, 8.76, 9.41], [-6.09, 3.47, 9.44], [-6.07, 0.0, 11.01], [-4.47, 8.31, 10.88], [-2.72, 10.29, 10.91], [-1.85, 7.77, 10.91], [-3.03, 5.26, 10.75], [-1.46, 2.93, 10.96], [-5.81, 5.0, 10.91], [-4.89, 2.47, 10.94], [-3.03, 8.76, 12.41], [-6.07, 3.5, 12.41], [-3.03, 1.75, 12.85], [-6.07, 7.01, 12.85], [-3.45, 7.12, 13.25], [-1.4, 9.22, 13.25], [-4.25, 9.94, 13.25], [-0.42, 1.86, 13.25], [-4.44, 3.97, 13.25], [-1.21, 4.69, 13.25], [-6.07, 0.0, 15.02], [-3.03, 5.26, 15.02], [-2.62, 3.39, 16.8], [-4.66, 1.29, 16.8], [-1.82, 0.57, 16.8], [-5.65, 8.65, 16.8], [-1.63, 6.55, 16.8], [-4.85, 5.83, 16.8], [-3.03, 8.76, 17.19], [-6.07, 3.5, 17.19], [-3.03, 1.75, 17.64], [-6.07, 7.01, 17.64], [-6.07, 0.0, 19.13], [-1.58, 2.26, 19.13], [-3.32, 0.23, 19.13], [-4.2, 2.76, 19.13], [-3.03, 5.26, 19.13], [-4.61, 7.52, 19.13], [-0.29, 5.49, 19.13], [-1.17, 8.02, 19.13], [-3.03, 1.75, 20.61], [-6.07, 7.01, 20.61], [-3.03, 8.76, 21.06], [-6.07, 3.5, 21.06], [-4.66, 1.29, 21.46], [-1.82, 0.57, 21.46], [-2.62, 3.39, 21.46], [-1.63, 6.55, 21.46], [-4.85, 5.83, 21.46], [-5.65, 8.65, 21.46], [-6.07, 0.0, 23.23], [-3.03, 5.26, 23.23], [-1.4, 9.22, 25.01], [-4.25, 9.94, 25.01], [-3.45, 7.12, 25.01], [-4.44, 3.97, 25.01], [-1.21, 4.69, 25.01], [-0.42, 1.86, 25.01], [-3.03, 1.75, 25.4], [-6.07, 7.01, 25.4], [-3.03, 8.76, 25.86], [-6.07, 3.5, 25.86], [-6.07, 10.5, 27.51], [-4.49, 8.19, 27.32], [-2.77, 10.26, 27.33], [-1.85, 7.75, 27.33], [-3.04, 5.29, 27.32], [-1.46, 3.05, 27.33], [-5.78, 5.04, 27.34], [-4.89, 2.53, 27.33], [-3.04, 8.75, 28.85], [-6.05, 3.54, 28.84], [-3.06, 1.69, 29.17], [-6.04, 7.12, 29.3], [-3.37, 7.06, 29.7], [-1.46, 9.29, 29.66], [-4.35, 9.84, 29.6], [-0.49, 1.89, 29.6], [-4.39, 4.0, 29.68], [-1.15, 4.75, 29.75], [-3.0, 5.21, 31.33], [-12.1, 10.47, 7.09], [-7.34, 9.13, 8.57], [-10.13, 10.03, 8.41], [-9.53, 7.18, 8.61], [-10.59, 4.03, 8.63], [-7.38, 4.54, 8.66], [-6.43, 1.76, 8.58], [-9.11, 1.91, 9.05], [-12.1, 6.81, 8.93], [-9.05, 8.76, 9.41], [-0.02, 3.47, 9.44], [-0.0, 0.0, 11.01], [-10.54, 8.31, 10.88], [-8.79, 10.29, 10.91], [-7.92, 7.77, 10.91], [-9.1, 5.26, 10.75], [-7.53, 2.93, 10.96], [-11.88, 5.0, 10.91], [-10.96, 2.47, 10.94], [-9.1, 8.76, 12.41], [-0.0, 3.5, 12.41], [-9.1, 1.75, 12.85], [-0.0, 7.01, 12.85], [-9.52, 7.12, 13.25], [-7.47, 9.22, 13.25], [-10.32, 9.94, 13.25], [-6.48, 1.86, 13.25], [-10.51, 3.97, 13.25], [-7.28, 4.69, 13.25], [0.0, 0.0, 15.02], [-9.1, 5.26, 15.02], [-8.69, 3.39, 16.8], [-10.73, 1.29, 16.8], [-7.89, 0.57, 16.8], [-11.72, 8.65, 16.8], [-7.7, 6.55, 16.8], [-10.92, 5.83, 16.8], [-9.1, 8.76, 17.19], [-0.0, 3.5, 17.19], [-9.1, 1.75, 17.64], [-0.0, 7.01, 17.64], [0.0, 0.0, 19.13], [-7.64, 2.26, 19.13], [-9.39, 0.23, 19.13], [-10.27, 2.76, 19.13], [-9.1, 5.26, 19.13], [-10.68, 7.52, 19.13], [-6.36, 5.49, 19.13], [-7.24, 8.02, 19.13], [-9.1, 1.75, 20.61], [-0.0, 7.01, 20.61], [-9.1, 8.76, 21.06], [-0.0, 3.5, 21.06], [-10.73, 1.29, 21.46], [-7.89, 0.57, 21.46], [-8.69, 3.39, 21.46], [-7.7, 6.55, 21.46], [-10.92, 5.83, 21.46], [-11.72, 8.65, 21.46], [0.0, 0.0, 23.23], [-9.1, 5.26, 23.23], [-7.47, 9.22, 25.01], [-10.32, 9.94, 25.01], [-9.52, 7.12, 25.01], [-10.51, 3.97, 25.01], [-7.28, 4.69, 25.01], [-6.48, 1.86, 25.01], [-9.1, 1.75, 25.4], [-0.0, 7.01, 25.4], [-9.1, 8.76, 25.86], [-0.0, 3.5, 25.87], [-12.14, 10.5, 27.51], [-10.56, 8.18, 27.32], [-8.83, 10.25, 27.33], [-7.93, 7.72, 27.32], [-9.11, 5.26, 27.32], [-7.52, 3.04, 27.34], [-11.83, 5.03, 27.35], [-10.97, 2.51, 27.35], [-9.11, 8.67, 28.84], [-12.13, 3.51, 28.86], [-9.08, 1.62, 29.25], [-0.02, 7.14, 29.3], [-9.47, 7.0, 29.7], [-7.51, 9.22, 29.62], [-10.37, 9.81, 29.61], [-6.45, 1.9, 29.59], [-10.47, 3.88, 29.73], [-7.24, 4.73, 29.76], [-9.08, 5.09, 31.35], [-11.22, 2.72, 60.11], [-9.19, 1.37, 58.91], [-1.1, 6.06, 58.71], [-11.22, 4.41, 57.55], [-11.22, 9.29, 57.34], [-1.1, 2.49, 56.55], [-9.2, 7.4, 56.31], [-11.21, 5.74, 55.16], [-11.21, 0.01, 55.02], [-9.19, 9.13, 53.82], [-1.09, 3.22, 52.84], [-11.21, 1.83, 51.64], [-11.21, 6.64, 51.46], [-1.1, 4.96, 50.35], [-1.1, 9.92, 50.11], [-11.21, 3.05, 49.31], [-11.22, 8.02, 49.08], [-1.1, 6.34, 47.97], [-1.09, 0.63, 47.78], [-11.21, 9.75, 46.59], [-11.21, 3.84, 45.6], [-9.18, 2.45, 44.4], [-1.1, 7.26, 44.22], [-11.21, 5.58, 43.11], [-11.21, 0.03, 42.88], [-1.1, 3.68, 42.08], [-9.19, 8.64, 41.84], [-11.22, 6.96, 40.73], [-11.21, 1.25, 40.55], [-9.19, 10.37, 39.35], [-1.09, 4.46, 38.37], [-11.2, 3.17, 37.07], [-11.22, 7.94, 37.05], [-1.07, 6.28, 35.88], [-1.1, 0.72, 35.71], [-11.22, 4.47, 34.79], [-11.24, 9.37, 34.66], [-1.1, 7.67, 33.51], [-1.08, 1.79, 33.31], [-11.29, 0.37, 32.07], [-3.12, 2.72, 60.11], [-1.1, 1.37, 58.91], [-5.15, 6.06, 58.71], [-3.13, 4.41, 57.55], [-3.12, 9.29, 57.34], [-5.14, 2.49, 56.55], [-1.1, 7.4, 56.31], [-3.12, 5.74, 55.16], [-3.12, 0.01, 55.02], [-1.09, 9.13, 53.82], [-5.14, 3.22, 52.84], [-3.12, 1.83, 51.64], [-3.12, 6.64, 51.46], [-5.14, 4.96, 50.35], [-5.14, 9.92, 50.11], [-3.12, 3.05, 49.31], [-3.12, 8.02, 49.08], [-5.15, 6.34, 47.97], [-5.14, 0.63, 47.78], [-3.12, 9.75, 46.59], [-3.12, 3.84, 45.6], [-1.09, 2.45, 44.4], [-5.14, 7.26, 44.22], [-3.12, 5.58, 43.11], [-3.12, 0.03, 42.88], [-5.14, 3.68, 42.08], [-1.1, 8.64, 41.84], [-3.12, 6.96, 40.73], [-3.12, 1.25, 40.55], [-1.09, 10.37, 39.35], [-5.14, 4.46, 38.37], [-3.11, 3.13, 37.13], [-3.12, 7.9, 37.09], [-5.17, 6.29, 35.89], [-5.12, 0.73, 35.68], [-3.13, 4.44, 34.87], [-3.12, 9.31, 34.76], [-5.14, 7.66, 33.5], [-5.14, 1.76, 33.26], [-3.07, 0.33, 32.24], [-7.17, 2.72, 60.11], [-5.15, 1.37, 58.91], [-9.19, 6.06, 58.71], [-7.17, 4.41, 57.55], [-7.17, 9.29, 57.34], [-9.19, 2.49, 56.55], [-5.15, 7.4, 56.31], [-7.17, 5.74, 55.16], [-7.16, 0.01, 55.02], [-5.14, 9.13, 53.82], [-9.19, 3.22, 52.84], [-7.16, 1.83, 51.64], [-7.17, 6.64, 51.46], [-9.19, 4.96, 50.35], [-9.19, 9.92, 50.11], [-7.16, 3.05, 49.31], [-7.17, 8.02, 49.08], [-9.19, 6.34, 47.97], [-9.19, 0.63, 47.78], [-7.16, 9.75, 46.59], [-7.16, 3.84, 45.6], [-5.14, 2.45, 44.4], [-9.19, 7.26, 44.22], [-7.17, 5.58, 43.11], [-7.17, 0.03, 42.88], [-9.19, 3.68, 42.08], [-5.15, 8.64, 41.84], [-7.17, 6.96, 40.73], [-7.16, 1.25, 40.55], [-5.14, 10.37, 39.35], [-9.19, 4.46, 38.37], [-7.17, 3.18, 37.07], [-7.16, 7.91, 37.09], [-9.18, 6.35, 35.93], [-9.19, 0.68, 35.68], [-7.14, 4.47, 34.78], [-7.14, 9.34, 34.68], [-9.19, 7.78, 33.57], [-9.2, 1.65, 33.23], [-7.13, 0.28, 32.15]], "relaxed_positions_A": [[-6.03, 10.47, 7.09], [-1.27, 9.13, 8.57], [-4.06, 10.03, 8.41], [-3.46, 7.18, 8.61], [-4.52, 4.03, 8.63], [-1.31, 4.54, 8.66], [-0.36, 1.76, 8.58], [-3.04, 1.91, 9.05], [-6.03, 6.81, 8.93], [-2.98, 8.76, 9.41], [-6.09, 3.47, 9.44], [-6.07, 0.0, 11.01], [-4.47, 8.31, 10.88], [-2.72, 10.29, 10.91], [-1.85, 7.77, 10.91], [-3.03, 5.26, 10.75], [-1.46, 2.93, 10.96], [-5.81, 5.0, 10.91], [-4.89, 2.47, 10.94], [-3.03, 8.76, 12.41], [-6.07, 3.5, 12.41], [-3.03, 1.75, 12.85], [-6.07, 7.01, 12.85], [-3.45, 7.12, 13.25], [-1.4, 9.22, 13.25], [-4.25, 9.94, 13.25], [-0.42, 1.86, 13.25], [-4.44, 3.97, 13.25], [-1.21, 4.69, 13.25], [-6.07, 0.0, 15.02], [-3.03, 5.26, 15.02], [-2.62, 3.39, 16.8], [-4.66, 1.29, 16.8], [-1.82, 0.57, 16.8], [-5.65, 8.65, 16.8], [-1.63, 6.55, 16.8], [-4.85, 5.83, 16.8], [-3.03, 8.76, 17.19], [-6.07, 3.5, 17.19], [-3.03, 1.75, 17.64], [-6.07, 7.01, 17.64], [-6.07, 0.0, 19.13], [-1.58, 2.26, 19.13], [-3.32, 0.23, 19.13], [-4.2, 2.76, 19.13], [-3.03, 5.26, 19.13], [-4.61, 7.52, 19.13], [-0.29, 5.49, 19.13], [-1.17, 8.02, 19.13], [-3.03, 1.75, 20.61], [-6.07, 7.01, 20.61], [-3.03, 8.76, 21.06], [-6.07, 3.5, 21.06], [-4.66, 1.29, 21.46], [-1.82, 0.57, 21.46], [-2.62, 3.39, 21.46], [-1.63, 6.55, 21.46], [-4.85, 5.83, 21.46], [-5.65, 8.65, 21.46], [-6.07, 0.0, 23.23], [-3.03, 5.26, 23.23], [-1.4, 9.22, 25.01], [-4.25, 9.94, 25.01], [-3.45, 7.12, 25.01], [-4.44, 3.97, 25.01], [-1.21, 4.69, 25.01], [-0.42, 1.86, 25.01], [-3.03, 1.75, 25.4], [-6.07, 7.01, 25.4], [-3.04, 8.76, 25.85], [-6.07, 3.5, 25.85], [-6.06, 10.49, 27.46], [-4.48, 8.19, 27.32], [-2.77, 10.26, 27.34], [-1.84, 7.76, 27.33], [-3.04, 5.28, 27.28], [-1.45, 3.04, 27.34], [-5.78, 5.03, 27.34], [-4.9, 2.51, 27.32], [-3.04, 8.74, 28.84], [-6.05, 3.52, 28.83], [-3.04, 1.69, 29.13], [-6.03, 7.11, 29.27], [-3.36, 7.03, 29.67], [-1.47, 9.29, 29.69], [-4.36, 9.8, 29.63], [-0.45, 1.87, 29.61], [-4.37, 3.97, 29.65], [-1.12, 4.72, 29.77], [-3.0, 5.18, 31.29], [-12.1, 10.47, 7.09], [-7.34, 9.13, 8.57], [-10.13, 10.03, 8.41], [-9.53, 7.18, 8.61], [-10.59, 4.03, 8.63], [-7.38, 4.54, 8.66], [-6.43, 1.76, 8.58], [-9.11, 1.91, 9.05], [-12.1, 6.81, 8.93], [-9.05, 8.76, 9.41], [-0.02, 3.47, 9.44], [-0.0, 0.0, 11.01], [-10.54, 8.31, 10.88], [-8.79, 10.29, 10.91], [-7.92, 7.77, 10.91], [-9.1, 5.26, 10.75], [-7.53, 2.93, 10.96], [-11.88, 5.0, 10.91], [-10.96, 2.47, 10.94], [-9.1, 8.76, 12.41], [0.0, 3.5, 12.41], [-9.1, 1.75, 12.85], [0.0, 7.01, 12.85], [-9.52, 7.12, 13.25], [-7.47, 9.22, 13.25], [-10.32, 9.94, 13.25], [-6.48, 1.86, 13.25], [-10.51, 3.97, 13.25], [-7.28, 4.69, 13.25], [0.0, 0.0, 15.02], [-9.1, 5.26, 15.02], [-8.69, 3.39, 16.8], [-10.73, 1.29, 16.8], [-7.89, 0.57, 16.8], [-11.72, 8.65, 16.8], [-7.7, 6.55, 16.8], [-10.92, 5.83, 16.8], [-9.1, 8.76, 17.19], [0.0, 3.5, 17.19], [-9.1, 1.75, 17.64], [0.0, 7.01, 17.64], [0.0, 0.0, 19.13], [-7.64, 2.26, 19.13], [-9.39, 0.23, 19.13], [-10.27, 2.76, 19.13], [-9.1, 5.26, 19.13], [-10.68, 7.52, 19.13], [-6.36, 5.49, 19.13], [-7.24, 8.02, 19.13], [-9.1, 1.75, 20.61], [0.0, 7.01, 20.61], [-9.1, 8.76, 21.06], [0.0, 3.5, 21.06], [-10.73, 1.29, 21.46], [-7.89, 0.57, 21.46], [-8.69, 3.39, 21.46], [-7.7, 6.55, 21.46], [-10.92, 5.83, 21.46], [-11.72, 8.65, 21.46], [0.0, 0.0, 23.23], [-9.1, 5.26, 23.23], [-7.47, 9.22, 25.01], [-10.32, 9.94, 25.01], [-9.52, 7.12, 25.01], [-10.51, 3.97, 25.01], [-7.28, 4.69, 25.01], [-6.48, 1.86, 25.01], [-9.1, 1.75, 25.4], [0.0, 7.01, 25.4], [-9.1, 8.77, 25.84], [-0.0, 3.5, 25.85], [-12.14, 10.5, 27.46], [-10.56, 8.19, 27.33], [-8.84, 10.24, 27.34], [-7.93, 7.73, 27.34], [-9.11, 5.26, 27.28], [-7.52, 3.03, 27.35], [-11.83, 5.02, 27.35], [-10.97, 2.49, 27.34], [-9.11, 8.66, 28.83], [-12.12, 3.49, 28.84], [-9.07, 1.63, 29.19], [-0.02, 7.11, 29.27], [-9.47, 7.0, 29.7], [-7.52, 9.23, 29.65], [-10.38, 9.81, 29.63], [-6.46, 1.88, 29.61], [-10.44, 3.88, 29.68], [-7.21, 4.73, 29.76], [-9.07, 5.06, 31.31], [-11.21, 2.78, 60.04], [-9.18, 1.43, 58.84], [-1.09, 6.11, 58.64], [-11.21, 4.47, 57.49], [-11.2, 9.35, 57.27], [-1.09, 2.55, 56.48], [-9.18, 7.46, 56.25], [-11.2, 5.8, 55.1], [-11.2, 0.06, 54.95], [-9.18, 9.19, 53.76], [-1.08, 3.28, 52.77], [-11.2, 1.88, 51.58], [-11.2, 6.69, 51.39], [-1.09, 5.01, 50.28], [-1.09, 9.98, 50.05], [-11.2, 3.11, 49.25], [-11.21, 8.07, 49.01], [-1.09, 6.39, 47.9], [-1.08, 0.69, 47.72], [-11.2, 9.81, 46.52], [-11.2, 3.9, 45.54], [-9.17, 2.51, 44.34], [-1.09, 7.32, 44.15], [-11.2, 5.63, 43.04], [-11.2, 0.09, 42.81], [-1.08, 3.73, 42.01], [-9.18, 8.69, 41.77], [-11.21, 7.01, 40.66], [-11.2, 1.31, 40.48], [-9.18, 10.43, 39.28], [-1.08, 4.52, 38.3], [-11.19, 3.21, 37.02], [-11.2, 7.95, 36.97], [-1.06, 6.3, 35.83], [-1.09, 0.71, 35.62], [-11.22, 4.48, 34.73], [-11.23, 9.4, 34.56], [-1.08, 7.69, 33.46], [-1.09, 1.71, 33.19], [-11.3, 0.24, 31.91], [-3.11, 2.78, 60.04], [-1.09, 1.43, 58.84], [-5.14, 6.11, 58.64], [-3.11, 4.47, 57.49], [-3.11, 9.35, 57.27], [-5.13, 2.55, 56.48], [-1.09, 7.46, 56.25], [-3.11, 5.8, 55.1], [-3.11, 0.06, 54.95], [-1.08, 9.19, 53.76], [-5.13, 3.28, 52.77], [-3.1, 1.88, 51.58], [-3.11, 6.69, 51.39], [-5.13, 5.01, 50.28], [-5.13, 9.98, 50.05], [-3.11, 3.11, 49.25], [-3.11, 8.07, 49.01], [-5.14, 6.39, 47.9], [-5.13, 0.69, 47.72], [-3.11, 9.81, 46.52], [-3.11, 3.9, 45.54], [-1.08, 2.51, 44.34], [-5.13, 7.32, 44.15], [-3.11, 5.63, 43.04], [-3.11, 0.09, 42.81], [-5.13, 3.73, 42.01], [-1.09, 8.69, 41.77], [-3.11, 7.01, 40.66], [-3.11, 1.31, 40.48], [-1.08, 10.43, 39.28], [-5.13, 4.52, 38.3], [-3.1, 3.17, 37.09], [-3.11, 7.9, 37.04], [-5.16, 6.31, 35.86], [-5.11, 0.73, 35.56], [-3.11, 4.45, 34.82], [-3.09, 9.33, 34.73], [-5.13, 7.68, 33.45], [-5.1, 1.68, 33.12], [-3.05, 0.18, 32.14], [-7.16, 2.78, 60.04], [-5.13, 1.43, 58.84], [-9.18, 6.11, 58.64], [-7.16, 4.47, 57.49], [-7.16, 9.35, 57.27], [-9.18, 2.55, 56.48], [-5.14, 7.46, 56.25], [-7.16, 5.8, 55.1], [-7.15, 0.06, 54.95], [-5.13, 9.19, 53.76], [-9.17, 3.28, 52.77], [-7.15, 1.88, 51.58], [-7.16, 6.69, 51.39], [-9.18, 5.01, 50.28], [-9.18, 9.98, 50.05], [-7.15, 3.11, 49.25], [-7.16, 8.07, 49.01], [-9.18, 6.39, 47.9], [-9.18, 0.69, 47.72], [-7.15, 9.81, 46.52], [-7.15, 3.9, 45.54], [-5.13, 2.51, 44.34], [-9.18, 7.32, 44.15], [-7.15, 5.63, 43.04], [-7.16, 0.09, 42.81], [-9.18, 3.73, 42.01], [-5.14, 8.69, 41.77], [-7.16, 7.01, 40.66], [-7.15, 1.31, 40.48], [-5.13, 10.43, 39.28], [-9.17, 4.52, 38.3], [-7.16, 3.21, 37.04], [-7.15, 7.91, 37.01], [-9.16, 6.38, 35.86], [-9.17, 0.72, 35.52], [-7.12, 4.48, 34.74], [-7.12, 9.37, 34.56], [-9.17, 7.8, 33.49], [-9.17, 1.57, 33.06], [-7.05, 0.14, 31.99]], "largest_force_eV_per_A": 0.058}, "notes_on_the_results": {"warnings": ["Ba₄Ta₂O₉'s bare levels, and so the dipole, are those of its partly filled plane, and may be far from a real surface's. So may the line-up, where the crystals hardly bond."]}, "run_times": ["structure search with the learned potential PET-MAD and D3 (300 atoms): 750 s on 16 vCPUs (Intel Xeon).", "r²SCAN+rVV10 potentials and edges of a bulk crystal in our DFT code, 2 runs (10 to 30 atoms): 6 to 9 s each on 16 vCPUs (AMD EPYC).", "HSE06 band edges of a bulk crystal in our DFT code (30 atoms): 21 s on 60 vCPUs (AMD EPYC).", "HSE06 band edges of a bulk crystal in our DFT code (10 atoms): 19 s on 16 vCPUs (AMD EPYC).", "r²SCAN+rVV10 relaxation of a slab in our DFT code (300 atoms): 3,416 s on 60 vCPUs (Intel Xeon).", "r²SCAN+rVV10 single point of a slab in our DFT code (300 atoms): 491 s on 60 vCPUs (AMD EPYC).", "r²SCAN+rVV10 relaxation of a slab in our DFT code, 2 runs (120 to 180 atoms): 164 to 400 s each on 16 vCPUs (Intel Xeon).", "r²SCAN+rVV10 single point of a slab in our DFT code, 2 runs (120 to 180 atoms): 127 to 153 s each on 16 vCPUs (Intel Xeon).", "r²SCAN+rVV10 relaxation of a slab in our DFT code, with no result as it stopped with an error, 2 runs: 1,228 to 1,284 s each on 16 vCPUs (Intel Xeon).", "r²SCAN+rVV10 single point of a slab in our DFT code, with no result as it stopped with an error, 2 runs: 1,407 to 1,455 s each on 16 vCPUs (Intel Xeon)."]}